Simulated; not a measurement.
{"property": "nucleation of a metal on a surface: a small cluster, flat against heaped", "metal": "Pd", "atoms": 6, "substrate": "bare TiN(100)", "series": ["Pd clusters on bare TiN(100), by the number of atoms", "Clusters of 6 atoms on bare TiN(100), by the metal", "Clusters of 6 Pd atoms, by the substrate"], "slab": "The slab was cut from the bulk crystal, with 4 atomic layers. The lowest 2 are held at the bulk's places. Its cell has 104 atoms. ", "method": "Plane-wave PAW DFT, with a dipole correction, a 3×3 k-mesh and 0.15 eV of Gaussian smearing, from which the energies are extrapolated to none. r²SCAN+rVV10 (cutoff 510 eV) chose the structures. RPBE (510 eV) and PBEsol (510 eV) relaxed those again wherever they give a value, with no wider search. All are on r²SCAN+rVV10's lattice. In the DFT code each final energy had a search for lower electronic states with collinear spins, which doesn't try every magnetic order. There is no spin–orbit, zero-point or thermal term, and no vibrations were calculated. The free atom is in each method's lowest state, which needn't be the real atom's.", "search": "The learned potentials PET-MAD-S v1.6.0 and PET-OMat-S v1.0.0 (with D3) and a third one relaxed 490 random, grown and altered starts, and any that split or came within 4.3 Å of its periodic image was dropped. r²SCAN+rVV10 at 450 eV on a 2×2 k-mesh shifted off Γ began to relax 21 of their low structures, and went on with 6, of which 3 had the full settings. A potential also chose some of the relaxations' steps, but every structure here ends on DFT's own forces (at most 0.06 eV/Å, or 0.08 in the other relaxed methods).", "definitions": "A cluster is heaped if an atom sits on top of others, or stands over 1.2 Å above one and clearly further from the slab, so an upright one counts. Any other is called flat, and can be tilted, puckered or even three-dimensional. Either may be a saddle. One under which a bond of the slab has parted counts apart, as reacted. Reactions, alloying and defects weren't searched for. But for their difference, the energies are of the lower of flat and heaped, and a positive binding is a gain.", "known_errors": "This method missed our own marks against measurements. In r²SCAN+rVV10, dimers' binding on metals had a median error of 47% (0.09 eV; always guessing the measured median gives 34%), too strong in 6 of 14, with the right sign in 10 of 11 changes over 0.1 eV. Lone atoms' binding, nearly all on metals, had a median error of 26% (0.53 eV; always guessing the measured median gives 15%), too strong in 21 of 26, with the right sign in 48 of 62 changes over 0.1 eV. Whether the flat cluster of six is the lower gave the observed wetting in 50 of 59 pairs, and wrongly said 'wets' in 9 and 'does not wet' in 0, while guessing that metals alone are wetted gets 50. No nitride, silica or passivated face was among these. A search of twice the effort from another seed, on 25 random pairs of this sort, ended over 0.1 eV lower for 8 of 129 structures and as much higher for 1 (by at most 1.2 eV, or 11% of that one's binding against free atoms). It found 6 forms that the first hadn't, and missed 3. With a denser mesh (and a metal one layer thicker) or a wider sheet, the binding per atom of 12 clusters of four against free atoms moved by at most 0.09 eV (2%). Heaped less flat moved by at most 0.11 eV (10% of its mean size), but for one case whose new search missed the lowest heap, by 2.0 eV.", "doubts": ["Bulk Pd is magnetic in r²SCAN+rVV10 and RPBE, which the real metal isn't.", "Some of these results are doubtful; see the notes after them."], "energies_eV": {"heaped less flat, for the whole cluster (positive if flat is lower)": {"r²SCAN+rVV10": -0.22, "RPBE": -0.27, "PBEsol": -0.27}, "binding per atom, against lone adatoms": {"r²SCAN+rVV10": 0.75, "RPBE": 0.59, "PBEsol": 0.76}, "binding of the last atom, against a lone adatom": {"r²SCAN+rVV10": 0.73, "RPBE": 0.51, "PBEsol": 0.52}, "energy per atom over the bulk metal": {"r²SCAN+rVV10": 0.86, "RPBE": 0.65, "PBEsol": 0.87}, "binding per atom, against free atoms": {"r²SCAN+rVV10": 3.58, "RPBE": 2.44, "PBEsol": 3.58}, "binding against two clusters, of 4 and 2 atoms": {"r²SCAN+rVV10": 1.25, "RPBE": 0.86, "PBEsol": 1.08}, "binding against two clusters, of 3 and 3 atoms": {"r²SCAN+rVV10": 1.6, "RPBE": 1.3, "PBEsol": 1.51}}, "agreement_on_the_sign": {"heaped less flat, for the whole cluster (positive if flat is lower)": "all 3 methods agree", "binding per atom, against lone adatoms": "all 3 methods agree"}, "structures_in_r²SCAN+rVV10": {"surface_cell_ang": [[10.77, 0.0], [0.0, 10.77]], "flat": {"shape": "planar", "raised_atoms": 0, "distances_between_neighbours_ang": [2.68, 2.71, 2.72, 2.72, 2.73, 2.74, 2.74, 2.8, 2.8], "each_atom's_nearest_in_the_slab_ang": ["N 2.13", "N 2.10", "Ti 2.61, Ti 2.87, N 2.89, N 2.95", "Ti 2.61, Ti 2.86, N 2.89, N 2.94", "N 2.20", "N 2.10"], "heights_over_the_clean_slab's_highest_atom_but_H_ang": [1.97, 1.95, 2.33, 2.32, 1.97, 1.95], "largest_move_of_a_slab_atom_but_H_ang": 0.23, "bader_charge_e": -1.56, "atoms'_Hirshfeld_moments_muB": [0.0, 0.0, 0.0, 0.0, 0.0, 0.0], "moment_of_the_cell_muB": 0.0, "work_function_eV": 4.22, "binding_within_the_cluster_lifted_off_and_frozen_eV": 9.84, "binding_of_that_frozen_cluster_to_the_slab_eV": 11.43, "distance_to_its_periodic_image_ang": 5.4, "atoms_from_its_middle_ang": ["Pd -1.33 0.89 -0.11", "Pd 0.30 3.17 -0.13", "Pd 1.37 0.69 0.24", "Pd -0.11 -1.54 0.24", "Pd 2.58 -1.71 -0.11", "Pd -2.81 -1.49 -0.13"], "nearest_slab_atoms_ang": ["N -3.40 -1.36 -2.14", "N -0.05 3.65 -2.15", "N -1.73 1.15 -2.19", "N 3.32 -2.23 -2.11", "Ti 0.42 1.50 -2.05", "Ti -1.22 -0.97 -2.05", "Ti 2.85 -0.08 -2.08", "Ti 1.18 -2.60 -2.08", "Ti 2.07 4.03 -2.19", "Ti -2.94 -3.46 -2.19", "N 0.78 -0.52 -2.31", "N -0.86 -3.05 -2.17", "N 2.49 1.96 -2.17", "Ti -3.78 0.72 -2.20", "Ti -2.12 3.22 -2.20", "Ti -5.43 -1.78 -2.21", "Ti -0.44 5.69 -2.22"]}, "heaped": {"shape": "three-dimensional", "raised_atoms": 1, "distances_between_neighbours_ang": [2.63, 2.63, 2.65, 2.65, 2.79, 2.8, 2.83, 2.86, 2.87, 2.88], "each_atom's_nearest_in_the_slab_ang": ["N 2.23", "N 2.21", "N 2.22", "N 2.22", "N 2.05", "N 3.92"], "heights_over_the_clean_slab's_highest_atom_but_H_ang": [1.99, 1.98, 1.99, 1.97, 1.91, 3.68], "largest_move_of_a_slab_atom_but_H_ang": 0.24, "bader_charge_e": -1.13, "atoms'_Hirshfeld_moments_muB": [0.0, 0.0, 0.0, 0.0, 0.0, 0.0], "moment_of_the_cell_muB": 0.0, "work_function_eV": 3.89, "binding_within_the_cluster_lifted_off_and_frozen_eV": 11.09, "binding_of_that_frozen_cluster_to_the_slab_eV": 10.41, "distance_to_its_periodic_image_ang": 5.3, "atoms_from_its_middle_ang": ["Pd -1.26 -1.06 -0.26", "Pd 0.98 2.32 -0.28", "Pd 1.57 -0.49 -0.26", "Pd -1.79 1.75 -0.28", "Pd 0.62 -3.13 -0.34", "Pd -0.12 0.61 1.42"], "nearest_slab_atoms_ang": ["N 0.70 -3.52 -2.35", "N 1.55 3.17 -2.24", "N -2.65 2.34 -2.24", "N 2.39 -0.99 -2.27", "N -1.82 -1.83 -2.27", "Ti 0.27 -1.36 -2.30", "Ti -0.55 2.74 -2.31", "Ti -2.24 0.25 -2.32", "Ti 1.97 1.09 -2.32", "Ti -1.40 -3.91 -2.36", "Ti 2.80 -3.08 -2.36", "N -0.13 0.66 -2.50", "Ti 1.11 -5.55 -2.37"]}}, "lone_adatom": {"binding_against_the_free_atom_eV": {"r²SCAN+rVV10": 2.83, "RPBE": 1.85, "PBEsol": 2.82}, "in_r²SCAN+rVV10": {"each_atom's_nearest_in_the_slab_ang": ["N 2.02"], "heights_over_the_clean_slab's_highest_atom_but_H_ang": [1.9], "largest_move_of_a_slab_atom_but_H_ang": 0.11, "bader_charge_e": -0.35, "atoms'_Hirshfeld_moments_muB": [0.2], "moment_of_the_cell_muB": 0.5, "work_function_eV": 3.16}}, "free_atom's_unpaired_electrons": {"r²SCAN+rVV10": 0.0, "RPBE": 0.0, "PBEsol": 0.0}, "bulk_metal_cohesive_energy_eV": {"r²SCAN+rVV10": 4.44, "RPBE": 3.09, "PBEsol": 4.44}, "clean_slab_in_r²SCAN+rVV10": {"work_function_eV": 2.77}, "other_runs": "Those of the lone adatom, the clean slab and the other references are in this pair's record of two atoms, and each smaller cluster's in its own.", "notes_on_the_results": {"doubts": ["With 6 Pd a learned potential gave a lower structure that came too near its periodic image, such as an endless chain, so a larger cell may hold a lower and longer shape.", "The program questioned the state or energy of the lone adatom in r²SCAN+rVV10 (unconfirmed_state)."]}, "run_times": ["relaxations with a learned potential, and not DFT, 5 runs (110 atoms): 1 to 23 s each on one shared H100.", "search for a cluster's structures on the learned potential PET-MAD-S v1.6.0 (110 atoms): 488 s on 8 vCPUs (AMD EPYC).", "search for a cluster's structures on the learned potential PET-OMat-S v1.0.0 (110 atoms): 448 s on 8 vCPUs (AMD EPYC).", "r²SCAN+rVV10 points of a first look at a cluster, in the DFT code, 8 runs (110 atoms): 88 to 282 s each on 8 vCPUs (AMD EPYC, Intel Xeon).", "r²SCAN+rVV10 points of a first look at a cluster (first steps chosen on PET-OMat-S v1.0.0, corrected to them), in the DFT code, 6 runs (110 atoms): 116 to 269 s each on 8 vCPUs (AMD EPYC, AMD EPYC 9755, Intel Xeon).", "r²SCAN+rVV10 points of a first look at a cluster (first steps chosen on PET-MAD-S v1.6.0, corrected to them), in the DFT code, 7 runs (110 atoms): 112 to 285 s each on 8 vCPUs (AMD EPYC, AMD EPYC 9755, Intel Xeon).", "r²SCAN+rVV10 points that relax a cluster (first steps chosen on PET-MAD-S v1.6.0, corrected to them), in the DFT code (110 atoms): 187 s on 8 vCPUs (AMD EPYC).", "r²SCAN+rVV10 points that relax a cluster, with the search for lower states (first steps chosen on PET-MAD-S v1.6.0, corrected to them), in the DFT code, 2 runs (110 atoms): 653 to 1,011 s each on 32 vCPUs (AMD EPYC 9755, Intel Xeon).", "r²SCAN+rVV10 points that relax a cluster, with the search for lower states (first steps chosen on PET-OMat-S v1.0.0, corrected to them), in the DFT code (110 atoms): 996 s on 32 vCPUs (AMD EPYC 9755).", "RPBE points that relax a cluster, with the search for lower states (first steps chosen on PET-MAD-S v1.6.0, corrected to them), in the DFT code, 2 runs (110 atoms): 331 to 538 s each on 32 vCPUs (AMD EPYC 9755, Intel Xeon).", "PBEsol points that relax a cluster, with the search for lower states (first steps chosen on PET-MAD-S v1.6.0, corrected to them), in the DFT code, 2 runs (110 atoms): 256 to 442 s each on 32 vCPUs (Intel Xeon).", "r²SCAN+rVV10 single points of a cluster lifted off its slab, with the search for lower states, in the DFT code, 2 runs (6 atoms): 220 to 860 s each on 8 vCPUs (AMD EPYC 9755)."]}